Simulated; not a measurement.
{"property": "segregation of a dopant, solute or vacancy to a planar fault", "host": "GaSb", "host_structure": "zinc-blende", "fault": "intrinsic stacking fault on (1 1 1)", "guest": "interstitial He, neutral", "series": ["Interstitials at the intrinsic stacking fault on (1 1 1) in zinc-blende GaSb"], "definition": "A segregation energy is that of the cell with the guest at a site, less that with it at the reference, 12.0 Å from the fault's middle. A negative one means that the fault binds the guest. The record is for this charge alone, which needn't be the stable one.", "method": "r²SCAN, with plane waves and PAW, in a fixed periodic cell of 192 sites, in which the faults lie 28 Å apart and the guest 15.0 Å from its images. The learned potential PET-MAD, which knows no charge, relaxed 24 starts, in the empty spheres and bonds near the fault and far from it. r²SCAN relaxed every atom from 8 starts, among them the potential's lowest forms, shaken and without symmetry. The plane waves faded out smoothly about a cutoff of 360 eV, with Gaussian smearing of 0.01 eV, and energies are taken to zero width. The k-mesh was 2×2×1, shifted off Γ. The DFT code's search for lower electronic states ran on each final structure, and included magnetic ones. HSE06 and PBEsol repeated the main sites as single points on r²SCAN's structures, at 300 and 300 eV. The structures were scaled by 0.997 for PBEsol, which brings the pure host to that functional's own volume. There is no spin–orbit coupling, and no vibration or temperature. Neighbours are listed out to 3.24 Å, or to 1.22 times the nearest one's distance if that is more.", "known_errors": "No segregation energy has been checked against a measurement. Wider or longer cells moved ten guests' energies by 0.003 eV (3%) on average, and at most by 0.019. A search with about three times the starts, and harder shakes, changed one of 32 cases drawn at random by over 0.01 eV: an interstitial H, by 0.08. None of those guests had a lone pair.", "segregation_energy_on_the_lowest_site_found_in_the_fault's_own_layers_eV": {"r2SCAN": -0.135, "HSE06": -0.13, "PBEsol": -0.121}, "agreement": "The methods agree on the sign. They span 0.014, or 11% of their mean size.", "sites": [{"height_ang": -1.93, "segregation_energy_eV": {"r2SCAN": -0.135, "HSE06": -0.13, "PBEsol": -0.121}, "r2SCAN": {"neighbours_ang": "3 Ga at 2.807, 3 Sb at 2.944, 3 Sb at 3.248", "bader_charge_e": -0.06, "gap_on_a_mesh_that_misses_the_band_edges_eV": 1.06}}, {"height_ang": 4.89, "segregation_energy_eV": {"r2SCAN": 0.004}, "r2SCAN": {"neighbours_ang": "1 Ga at 2.692, 3 Ga at 2.697, 6 Sb at 3.075", "bader_charge_e": -0.07, "gap_on_a_mesh_that_misses_the_band_edges_eV": 1.06}}, {"height_ang": 11.97, "role": "the reference", "stands_at_eV": 0.0, "r2SCAN": {"neighbours_ang": "4 Ga at 2.696, 6 Sb at 3.075", "bader_charge_e": -0.07, "gap_on_a_mesh_that_misses_the_band_edges_eV": 1.06}}, {"height_ang": -11.97, "segregation_energy_eV": {"r2SCAN": 0.167}, "r2SCAN": {"neighbours_ang": "4 Sb at 2.713, 6 Ga at 3.065", "bader_charge_e": -0.07, "gap_on_a_mesh_that_misses_the_band_edges_eV": 1.06}}, {"height_ang": 12.85, "segregation_energy_eV": {"r2SCAN": 0.167}, "r2SCAN": {"neighbours_ang": "4 Sb at 2.713, 6 Ga at 3.065", "bader_charge_e": -0.07, "gap_on_a_mesh_that_misses_the_band_edges_eV": 1.06}}], "relaxation_volume_at_the_reference_from_the_cell's_pressure_r2SCAN_ang3": 4.4, "clean_fault_r2SCAN": {"energy_mJ_per_m2": 48.8, "expansion_along_the_normal_ang": 0.031, "volume_for_each_site_ang3": 28.86}, "perfect_crystal_r2SCAN": {"space_group": "F-43m (216)", "unstrained_cell_to_which_the_indices_refer": {"a_ang": 6.132, "b_ang": 6.132, "c_ang": 6.132, "alpha": 90.0, "beta": 90.0, "gamma": 90.0}, "bulk_modulus_at_fixed_shape_and_sites_GPa": 54, "unstrained_gap_eV": 0.42}, "structures_r2SCAN": {"about": "The atoms are those nearest the guest, in Å from it, with z along the fault's normal.", "cell_ang": [[13.009, -7.511, 0.0], [0.0, 15.021, 0.0], [0.0, 0.0, 28.356]], "at_a_height_of_-1.93_ang": ["He 0.000 0.000 0.000", "Ga -2.199 1.271 -1.194", "Ga 0.001 -2.541 -1.194", "Ga 2.201 1.270 -1.193", "Sb -0.001 -2.540 1.489", "Sb 2.199 1.269 1.490", "Sb -2.201 1.269 1.489", "Sb -2.168 -1.251 -2.069", "Sb 0.000 2.503 -2.070", "Sb 2.168 -1.252 -2.070", "Ga -0.002 2.497 2.364", "Ga 2.162 -1.251 2.364", "Ga -2.164 -1.250 2.364"], "at_the_reference": ["He 0.000 0.000 0.000", "Ga 2.201 1.270 -0.898", "Ga -2.201 1.271 -0.899", "Ga 0.000 0.000 2.696", "Ga 0.000 -2.542 -0.899", "Sb 0.000 2.510 -1.775", "Sb 2.174 1.255 1.776", "Sb -2.174 -1.255 -1.775", "Sb 2.174 -1.256 -1.775", "Sb -0.001 -2.511 1.775", "Sb -2.175 1.255 1.776"]}, "run_times": ["r²SCAN relaxation of the perfect crystal, in the DFT code (2 atoms): 9 s on 8 vCPUs (AMD EPYC).", "r²SCAN relaxation of a fault, with single points of it and of the perfect crystal, in the DFT code (16 atoms): 70 s on 16 vCPUs (AMD EPYC).", "a search of a guest's sites and forms on the learned potential PET-MAD (192 atoms): 165 s on 16 vCPUs (AMD EPYC).", "r²SCAN runs of the wide cell without a guest, in the DFT code, 2 runs (192 atoms): 66 to 234 s each on 16 vCPUs (AMD EPYC, AMD EPYC 9755).", "r²SCAN relaxation and single point of a guest at one site, in the DFT code, 8 runs (193 atoms): 476 to 1,865 s each on 16 vCPUs (AMD EPYC, Intel Xeon).", "HSE06 single points on r²SCAN's structures, in the DFT code (193 atoms): 51 s on one H100.", "PBEsol search for the perfect crystal's volume, in the DFT code (2 atoms): 5 s on 8 vCPUs (AMD EPYC).", "PBEsol single points on r²SCAN's structures, in the DFT code, 2 runs (193 atoms): 382 to 436 s each on 16 vCPUs (Intel Xeon 6975P-C)."]}